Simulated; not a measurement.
{"formula": "Fr2Se2", "space_group": "Immm", "property": "orbital make-up of the electronic states", "method": {"name": "r²SCAN+rVV10, with Löwdin's projections of the states", "program": "our DFT code", "known_error": "In our tests on 61 crystals, our DFT code and VASP agreed within 0.05 eV on a centre and 1 point on a share nine times in ten, but another choice of orbitals often changes a share by 10 to 60% of itself, and typically moves a centre by 0.1 eV, or by 0.3 for an early metal's d and 0.7 for a metal's p."}, "notes": ["Our DFT code projects the states on free atoms' orbitals, made orthogonal by Löwdin's method, and our own script averages over energy, so counts and shares are approximate.", "A shell's centre is the mean energy of the middle 80% of its filled states, over all its element's atoms, and its marks are the means around their 10% and 90% points. Its count includes its share of the bonds, so a formally empty shell has one too.", "Energies are from the valence-band top, and states are counted down to −17 eV. A shell may have gaps between its marks, so its centre is a mean and needn't be a level. Weight in a distant band can pull a mark far out, and the centre too.", "The shares of the highest filled and the lowest empty state are means over any states that are degenerate with them. Those within 0.3 eV can differ, since a flatter band nearby can outweigh that state.", "These states are calculated without spin–orbit coupling, which would split Se 4p.", "The remaining notes are on the crystal's structure and ground state.", "Nearly all the compounds of Fr from which the hull is built are copies of like elements' compounds, so a missing competing phase is likelier than usual.", "The gap in r²SCAN+rVV10 is typically 20 to 30% too narrow, by our tests."], "caution": "Some of these results are doubtful; see the notes after them.", "structure": {"cell": {"a": 5.34, "b": 7.809, "c": 9.468}, "sites": [["Fr", "4i", 0, 0, 0.2647], ["Se", "4g", 0, 0.3467, 0]], "relaxed_in": "r²SCAN+rVV10", "starting_structure": "a guess, made by putting other elements into another crystal's structure, with its cell estimated from like compounds, by learned potentials and a fit to DFT's volumes"}, "values": {"filled_shells": {"Se 4p": {"electrons_per_atom": 4.8, "centre_eV": -1.85, "lower_mark_eV": -4.5, "upper_mark_eV": -0.4}}, "shares_within_0.3_eV_of_the_valence_band_top_percent": {"Se 4p": 94, "the rest": 6}, "shares_within_0.3_eV_of_the_conduction_band_bottom_percent": {"Se 4p": 48, "the rest": 52}, "shares_of_the_highest_filled_state_percent": {"Se 4p": 94, "the rest": 6}, "shares_of_the_lowest_empty_state_percent": {"Se 4p": 41, "the rest": 59}}, "ground_state": {"method": "r²SCAN+rVV10", "program": "our DFT code", "energy_above_hull_meV_per_atom": 37, "magnetic_order": "none"}, "notes_on_the_results": {"notes": ["The rest of the states lies in shells that aren't named, such as most elements' outer s, or in no orbital, as between the atoms. At the conduction-band bottom it is so large that the named shells are a poor description. Most metals' empty p shells aren't projected on, so their neighbours' counts and shares take in part of that weight.", "The remaining notes are on the crystal's structure and ground state.", "The crystal lies 37 meV per atom above another structure of this formula, one built by analogy with a form of CsTe, in space group Pbam."]}, "run_times": {"this_property": ["Our DFT code, r²SCAN+rVV10 single point with density of states (4 atoms, 6×6×6 k-mesh, 13×13×13 k-mesh for the density of states): 24 s on 16 vCPUs (Intel Xeon)."]}}